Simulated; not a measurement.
{"property": "segregation of a dopant, solute or vacancy to a planar fault", "host": "W", "host_structure": "bcc", "fault": "top of the slip by 1/2[1 -1 1] on (1 1 0)", "guest": "Ir on a site of W", "series": ["Guests on sites of W at the top of the slip by 1/2[1 -1 1] on (1 1 0) in bcc W"], "definition": "A segregation energy is that of the cell with the guest at a site, less that with it at the reference, 10.2 Å from the fault's middle. A negative one means that the fault binds the guest. The crystal has slipped by 0.50 of the vector, where its energy is highest, so a negative one lowers the barrier to slip.", "method": "r²SCAN, with plane waves and PAW, in a fixed periodic cell of 120 sites, in which the faults lie 23 Å apart and the guest 9.0 Å from its images. The learned potential PET-MAD, which knows no charge, relaxed 15 starts, with the guest or its neighbours pushed off each site. r²SCAN relaxed every atom, from each ideal site, keeping each start's symmetry, with each atomic plane's centre held sideways. The plane waves faded out smoothly about a cutoff of 570 eV, with Gaussian smearing of 0.2 eV, and energies are taken to zero width. It was relaxed on 4×3×1 k-points, and its energy is on 7×6×2 (generalised). The DFT code's search for lower electronic states ran on each final structure, on the coarser mesh, and included magnetic ones. PBEsol and RPBE repeated the main sites as single points on r²SCAN's structures, at 330 and 330 eV. The structures were scaled by 0.995 for PBEsol and 1.009 for RPBE, which brings the pure host to that functional's own volume. There is no spin–orbit coupling, and no vibration or temperature. Neighbours are listed out to 3.35 Å, or to 1.22 times the nearest one's distance if that is more.", "known_errors": "These segregation energies haven't been checked against measurements. Wider or longer cells, or denser k-meshes, moved the energies of ten substitutional solutes in nonmagnetic elemental metals by 0.005 eV (5%) on average, and at most by 0.02. Larger cells weren't tried in compounds. A search with three times the starts and no symmetry changed one of 13 cases drawn at random, none of them an interstitial, by over 0.01 eV. That was Ni in TiN, by 0.06, which can leave its site in several directions. A metal's expansion is an estimate, corrected by the finer mesh's stress and a guessed stiffness, and can differ by 0.05 Å from its relaxed structure's.", "segregation_energy_on_the_site_nearest_the_fault's_middle_eV": {"r2SCAN": -1.091, "PBEsol": -1.041, "RPBE": -1.019}, "agreement": "The methods agree on the sign. They span 0.072, or 7% of their mean size.", "sites": [{"height_ang": -1.22, "segregation_energy_eV": {"r2SCAN": -1.091, "PBEsol": -1.041, "RPBE": -1.019}, "r2SCAN": {"without_the_guest": {"neighbours_ang": "6 W at 2.744, 2 W at 2.796, 4 W at 3.169", "bader_charge_e": 0.0}, "neighbours_ang": "2 W at 2.661, 1 W at 2.757, 1 W at 2.763, 2 W at 2.772, 2 W at 2.840, 2 W at 3.054, 2 W at 3.111", "move_off_the_site_ang": 0.13, "bader_charge_e": -1.3, "segregation_on_the_coarser_mesh_eV": -1.085}}, {"height_ang": -3.46, "segregation_energy_eV": {"r2SCAN": -0.358, "PBEsol": -0.326, "RPBE": -0.324}, "r2SCAN": {"without_the_guest": {"neighbours_ang": "2 W at 2.738, 6 W at 2.744, 2 W at 3.164, 4 W at 3.169", "bader_charge_e": 0.0}, "neighbours_ang": "4 W at 2.768, 4 W at 2.776, 2 W at 3.103, 2 W at 3.131, 2 W at 3.143", "move_off_the_site_ang": 0.02, "bader_charge_e": -1.31, "segregation_on_the_coarser_mesh_eV": -0.346}}, {"height_ang": -5.69, "segregation_energy_eV": {"r2SCAN": -0.039}, "r2SCAN": {"without_the_guest": {"neighbours_ang": "2 W at 2.738, 6 W at 2.744, 4 W at 3.166, 2 W at 3.169", "bader_charge_e": 0.0}, "neighbours_ang": "2 W at 2.760, 4 W at 2.769, 2 W at 2.776, 2 W at 3.119, 2 W at 3.134, 2 W at 3.140", "move_off_the_site_ang": 0.01, "bader_charge_e": -1.32, "segregation_on_the_coarser_mesh_eV": -0.025}}, {"height_ang": -7.93, "segregation_energy_eV": {"r2SCAN": 0.003}, "r2SCAN": {"without_the_guest": {"neighbours_ang": "8 W at 2.745, 6 W at 3.169", "bader_charge_e": 0.0}, "neighbours_ang": "8 W at 2.770, 6 W at 3.131", "move_off_the_site_ang": 0.0, "bader_charge_e": -1.32, "segregation_on_the_coarser_mesh_eV": 0.029}}, {"height_ang": -10.18, "role": "the reference", "stands_at_eV": 0.0, "r2SCAN": {"without_the_guest": {"neighbours_ang": "8 W at 2.744, 6 W at 3.169", "bader_charge_e": 0.0}, "neighbours_ang": "7 W at 2.770, 1 W at 2.773, 4 W at 3.129, 2 W at 3.133", "move_off_the_site_ang": 0.0, "bader_charge_e": -1.32}}], "change_in_the_fault's_energy_for_each_percent_of_those_sites_mJ_per_m2": {"about": "It's an estimate for dilute guests spread at random, with no segregation. One part sums the energies on the 6 atomic planes of W nearest the fault, and is uncertain by about 0.7, from the reference alone. The other is from the clean fault's energies in the DFT code under biaxial strains of ±2%, as each per cent changes the lattice by −0.027%, taken as alike along all axes.", "r2SCAN": -67.7, "its_parts": {"from_the_sites": -67.2, "from_the_lattice": -0.5}}, "relaxation_volume_at_the_reference_from_the_cell's_pressure_r2SCAN_ang3": -1.3, "clean_fault_r2SCAN": {"energy_mJ_per_m2": 1942, "expansion_along_the_normal_ang": 0.18, "volume_for_each_site_ang3": 16.04}, "perfect_crystal_r2SCAN": {"space_group": "Im-3m (229)", "unstrained_cell_to_which_the_indices_refer": {"a_ang": 3.169, "b_ang": 3.169, "c_ang": 3.169, "alpha": 90.0, "beta": 90.0, "gamma": 90.0}, "bulk_modulus_at_fixed_shape_and_sites_GPa": 319}, "structures_r2SCAN": {"about": "The atoms are those nearest the guest, in Å from it, with z along the fault's normal.", "cell_ang": [[7.318, -5.175, 0.0], [1.83, 10.35, 0.0], [0.457, -1.294, 22.59]], "at_a_height_of_-1.22_ang": ["Ir 0.000 0.000 0.000", "W -0.927 -1.309 -2.124", "W 0.932 1.306 -2.122", "W -0.914 2.596 0.159", "W 0.919 -2.601 0.158", "W -2.768 0.007 0.137", "W 2.770 -0.012 0.142", "W -1.360 0.015 2.491", "W 1.363 -0.018 2.494", "W -1.811 1.283 -2.097", "W 1.816 -1.286 -2.096", "W -1.795 -2.535 0.134", "W 1.801 2.534 0.136", "W 0.475 2.616 2.597", "W -0.471 -2.621 2.595", "W -2.274 2.574 2.565", "W 2.282 -2.577 2.561", "W 0.003 -0.001 -4.341", "W 0.004 3.874 -2.104", "W 0.001 -3.876 -2.105", "W -3.655 -1.294 -2.108", "W 3.658 1.291 -2.108", "W 3.663 -2.587 0.119", "W 4.112 0.007 2.567", "W -3.199 -2.594 2.561", "W 3.204 2.592 2.560", "W 0.457 -1.286 4.780", "W -0.453 1.283 4.782"], "at_the_reference": ["Ir 0.000 0.000 0.000", "W 0.923 1.307 -2.259", "W -0.925 -1.307 -2.258", "W 0.922 -2.610 0.000", "W -0.925 2.611 0.000", "W 2.770 0.000 0.001", "W -0.925 -1.306 2.262", "W 0.922 1.308 2.263", "W -2.773 0.003 0.000", "W 1.807 -1.277 -2.211", "W -1.809 -2.553 0.000", "W -1.809 1.279 -2.211", "W 1.807 2.556 0.000", "W 1.808 -1.278 2.216", "W -1.810 1.280 2.216", "W -0.001 0.001 -4.476", "W 3.655 1.293 -2.236", "W 0.000 -3.877 -2.236", "W -0.001 0.001 4.477", "W -3.658 -1.290 -2.236", "W -0.002 3.879 -2.237", "W 3.656 1.293 2.240", "W -0.001 -3.877 2.240", "W -0.001 3.879 2.241", "W -3.657 -1.291 2.240", "W 3.658 -2.586 0.000"]}, "run_times": ["r²SCAN relaxation of the perfect crystal, in the DFT code (1 atoms): 11 s on 8 vCPUs (AMD EPYC).", "r²SCAN single points of the perfect crystal, in the DFT code (10 atoms): 65 s on 8 vCPUs (AMD EPYC).", "r²SCAN relaxations and single points along a slip, in the DFT code (10 atoms): 634 s on 16 vCPUs (AMD EPYC).", "a search of a guest's sites and forms on the learned potential PET-MAD (120 atoms): 43 s on 16 vCPUs (AMD EPYC).", "r²SCAN runs of the wide cell without a guest, in the DFT code, 2 runs (120 atoms): 797 to 864 s each on 16 vCPUs (AMD EPYC, AMD EPYC 9755).", "r²SCAN relaxation and single point of a guest at one site, in the DFT code, 3 runs (120 atoms): 1,751 to 3,352 s each on 32 vCPUs (AMD EPYC, AMD EPYC 9755).", "r²SCAN relaxation and single point of a guest at one site, in the DFT code, 2 runs (120 atoms): 74 to 77 s each on one H100.", "PBEsol search for the perfect crystal's volume, in the DFT code (1 atoms): 5 s on 8 vCPUs (AMD EPYC).", "PBEsol single points on r²SCAN's structures, in the DFT code, 3 runs (120 atoms): 741 to 943 s each on 16 vCPUs (AMD EPYC 9755, Intel Xeon 6975P-C).", "RPBE search for the perfect crystal's volume, in the DFT code (1 atoms): 5 s on 8 vCPUs (AMD EPYC).", "RPBE single points on r²SCAN's structures, in the DFT code, 3 runs (120 atoms): 852 to 929 s each on 16 vCPUs (AMD EPYC 9755, Intel Xeon 6975P-C)."]}